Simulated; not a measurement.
{"material": "Fd-3m TiW(100) [bcc (100)] on Pnma Sr₂Ge(100)", "family": "metals on semiconductors and insulators", "design": {"substrate": "Sr2Ge", "film": "TiW", "fit": 1}, "method": "One abrupt interface between two stoichiometric slabs in vacuum, at 0 K, with the film strained to the substrate. Indices are on the axes of each space group's standard setting. Each crystal was relaxed beforehand in r²SCAN+rVV10 in VASP. The learned potential PET-MAD ranked its faces and endings, and with D3 chose the arrangement, and but for magnetic metals and some other magnets set the film's thinning and inner displacements and each slab's far face, which DFT holds as they are. r²SCAN+rVV10 in our DFT code (PAW, 480 eV, dipole correction) relaxed up to 6 Å on each side of the interface, and the same atoms of each slab alone, for up to three pairs of endings. The values are those of the pair with the highest work of separation less the cost of its two cuts, which is the potential's less what the bare slabs gain in DFT. Band edges are those of the unstrained bulk crystals in HSE06, plus any spin–orbit shift from r²SCAN in VASP, lined up by the atoms' potentials in each slab's middle, and followed to the interface along any field there.", "check_against_measurements": {"summary": "The barriers were compared with published measurements on 249 pairs, whatever face was measured and with a pair's two barriers related by its measured gap, and were 0.45 eV off for electrons and 0.53 for holes (root mean square), with the largest misses on wide gaps. Their differences between two substrates under one metal beat predicting none, though for electrons only narrowly without the gaps of over 5 eV, but those between two metals on one substrate didn't: they were 0.44 eV off against 0.38, though 70% of those measured at 0.2 eV or more had the right sign. The works were compared with those of 62 pairs, mostly from liquid drops on ceramics or glass and then raised by 28% (the median by which the solid metals' calculated surface energies exceed their liquids' measured surface tensions), and were 0.76 J/m² too high on average, most of all on nitrides, SiC and diamond, and their differences were worse than predicting none (1.04 against 0.54 J/m²). The dipole is unchecked. Where two metals' barriers were calculated to differ by 0.65 eV or more, the measured difference was typically a third of that, so a ranking of metals is the calculation's, and may not hold in real contacts. The 25 electron barriers that were calculated at 0.6 eV or less, with 1.5 eV or more for holes, were 0.5 eV too low on average. About a fifth of the library was added after this comparison: most of its magnets, ordered alloys and semimetals, every crystal of over 24 atoms, and those with Pr, Nd or a noble gas. Eleven electron barriers with those metals, seven of them Cr's, were then 0.77 eV off, or 0.43 without Cr on BN, which was 2.2 eV too low. Three more were stopped unfinished.", "properties": {"electron barrier": {"bar": "missed, with an error in a change of substrate of 0.63 eV, against a bar of 0.40 and 1.31 for predicting no change", "least_change_taken_as_resolved": "0.65 eV"}, "hole barrier": {"bar": "missed, with an error in a change of substrate of 0.80 eV, against a bar of 0.40 and 1.71 for predicting no change", "least_change_taken_as_resolved": "0.8 eV"}}, "failed": {"a barrier's change between two metals on one substrate": "an error of 0.44 eV, against a bar of 0.40 and 0.38 for predicting no change", "work of separation": "an error in a change of 1.04 J/m², against a bar of 0.45 and 0.54 for predicting no change"}}, "known_limit": "Against measurements of liquid metals on crystals with a gap, this method's works of separation did worse than predicting no change. They are those of ideal, clean faces, and can be many times the measured ones, above all on diamond, SiC and nitrides.", "warnings": ["TiW is a small ordered cell, which stands for a crystal whose mixed atoms are usually disordered.", "Nothing tests how far the two crystals would react in time, or whether this interface could be grown. Other faces, endings or oxygen contents can give very different values."], "caution": "Some of these results are doubtful; see the notes after them.", "substrate": {"formula": "Sr2Ge", "space_group": "Pnma", "lattice_lengths_A": [8.11, 5.14, 9.569], "face": "(100)", "cells_in_the_ending": 1, "outer_planes_before_relaxing": "Sr, Sr at 1.1 Å, Ge₂ at 1.9 Å, Sr at 2.7 Å", "on_the_relaxed_bare_face": "each element's outermost atom lies at a depth of 0.0 Å for Sr and 1.3 Å for Ge", "hse06_gap_eV": 0.78, "r2scan_rvv10_gap_without_spin_orbit_coupling_eV": 0.64, "spin_orbit_coupling_included": true, "bare_ionisation_energy_eV": 2.41, "bare_electron_affinity_eV": 1.63}, "film": {"formula": "TiW", "space_group": "Fd-3m", "lattice_lengths_A": [6.341, 6.341, 6.341], "face": "(100)", "cells_in_the_ending": 1, "outer_planes_before_relaxing": "TiW, TiW at 1.6 Å", "on_the_relaxed_bare_face": "each element's outermost atom lies at a depth of 0.0 Å for Ti and 0.2 Å for W", "note": "The lattice lengths are the unstrained crystal's, and the bare levels the strained film's.", "bare_work_function_eV": 3.92}, "fit": "5 cells of TiW(100) on 2 of Sr₂Ge(100), with [031] along [001], in 98.4 Å² and 152 atoms; the film is strained by +2.5% and −4.6% in the plane and +1.6% along its normal", "values": {"electron_barrier_eV": 0.21, "hole_barrier_eV": 0.57, "work_of_separation_J_per_m2": 1.96, "shortest_distance_across_A": 2.61, "interface_dipole_eV": 2.08}, "standard_errors": {}, "definitions": {"electron_barrier_eV": "The substrate's conduction edge less the Fermi level.", "hole_barrier_eV": "The Fermi level less the substrate's valence edge.", "work_of_separation_J_per_m2": "The energy to part the interface into two relaxed slabs, with the film still strained.", "shortest_distance_across_A": "The shortest distance between an atom of the substrate and one of the film.", "interface_dipole_eV": "How far joining raises the film's levels against the substrate's, from where a common vacuum level puts them."}, "search": ["the learned potential PET-MAD, with D3's dispersion, relaxed 32 placings, and has a work of separation of 2.06 J/m² for this one", "Sr₂Ge ends, before relaxing and in one cell of its face, in Sr, Sr at 1.1 Å, Ge₂ at 1.9 Å, Sr at 2.7 Å", "TiW ends, before relaxing and in one cell of its face, in TiW, TiW at 1.6 Å", "TiW's indices are on its ordered cell's axes, and its (100) is the (100) face of its parent bcc"], "other_endings": [], "bonding": "shortest distance across 2.61 Å (Ti–Ge, the film's atom first); contacts within 1.17 times their covalent radii and 0.7 Å of both atoms' shortest: Ti–Ge 8.1 per nm² at 2.61–2.69 Å, W–Ge 12.2 per nm² at 2.68–3.16 Å, Ti–Sr 3.0 per nm² at 3.15–3.99 Å, W–Sr 5.1 per nm² at 3.22–3.46 Å", "structure": {"cell_A": [[0.0, 9.569, 0.0], [-10.28, 0.0, 0.0], [0.0, 0.0, 50.4]], "symbols": "Sr Sr Ge Ge Sr Sr Sr Sr Ge Ge Sr Sr Sr Sr Ge Ge Sr Sr Sr Sr Ge Ge Sr Sr Sr Sr Ge Ge Sr Sr Sr Sr Ge Ge Sr Sr Sr Sr Ge Ge Sr Sr Sr Sr Ge Ge Sr Sr Sr Sr Ge Ge Sr Sr Sr Sr Ge Ge Sr Sr Sr Sr Ge Ge Sr Sr Sr Sr Ge Ge Sr Sr Ti W Ti W Ti W Ti W Ti W Ti W Ti W Ti W Ti W Ti W Ti W Ti W Ti W Ti W Ti W Ti W Ti W Ti W Ti W Ti W Ti W Ti W Ti W Ti W Ti W Ti W Ti W Ti W Ti W Ti W Ti W Ti W Ti W Ti W Ti W Ti W Ti W Ti W Ti W Ti W", "substrate_atoms": 72, "positions_from_the_learned_potential_A": [[-3.85, 7.73, 6.95], [-3.86, 3.78, 7.43], [-1.28, 5.86, 8.18], [-3.85, 0.98, 8.65], [-1.28, 9.0, 9.3], [-1.28, 3.12, 10.28], [-3.85, 6.47, 10.64], [-3.86, 0.75, 11.81], [-1.29, 8.6, 12.51], [-3.86, 3.81, 12.56], [-1.29, 5.54, 13.33], [-1.29, 1.68, 14.41], [-3.86, 7.89, 14.71], [-3.86, 4.03, 15.79], [-1.29, 5.76, 16.56], [-3.86, 0.97, 16.62], [-1.29, 8.82, 17.39], [-1.29, 3.11, 18.47], [-3.86, 6.46, 18.77], [-3.86, 0.75, 19.85], [-1.29, 8.6, 20.62], [-3.86, 3.81, 20.67], [-1.29, 5.54, 21.44], [-1.29, 1.68, 22.52], [-3.86, 7.89, 22.82], [-3.86, 4.03, 23.91], [-1.29, 5.76, 24.67], [-3.86, 0.97, 24.73], [-1.19, 8.9, 25.74], [-1.37, 2.93, 26.31], [-3.89, 6.34, 26.62], [-4.07, 0.68, 29.14], [-0.76, 0.44, 30.23], [-4.69, 7.8, 30.88], [-1.59, 7.04, 29.66], [-2.48, 3.63, 30.02], [-8.99, 7.73, 6.95], [-9.0, 3.78, 7.43], [-6.42, 5.86, 8.18], [-8.99, 0.98, 8.65], [-6.42, 9.0, 9.3], [-6.42, 3.12, 10.28], [-8.99, 6.47, 10.64], [-9.0, 0.75, 11.81], [-6.43, 8.6, 12.51], [-9.0, 3.81, 12.56], [-6.43, 5.54, 13.33], [-6.43, 1.68, 14.41], [-9.0, 7.89, 14.71], [-9.0, 4.03, 15.79], [-6.43, 5.76, 16.56], [-9.0, 0.97, 16.62], [-6.43, 8.82, 17.39], [-6.43, 3.11, 18.47], [-9.0, 6.46, 18.77], [-9.0, 0.75, 19.85], [-6.43, 8.6, 20.62], [-9.0, 3.81, 20.67], [-6.43, 5.54, 21.44], [-6.43, 1.68, 22.52], [-9.0, 7.89, 22.82], [-9.0, 4.03, 23.91], [-6.43, 5.76, 24.67], [-9.0, 0.97, 24.73], [-6.46, 8.81, 25.48], [-6.48, 2.76, 26.41], [-8.96, 6.14, 26.82], [-9.37, 3.05, 29.57], [-6.71, 2.15, 30.85], [-8.94, 6.1, 30.85], [-7.87, 8.92, 29.58], [-5.9, 5.07, 29.72], [-8.83, 5.98, 43.45], [-7.79, 8.85, 43.2], [-6.77, 6.93, 41.83], [-9.86, 7.89, 41.82], [-7.8, 8.85, 40.23], [-8.83, 5.98, 40.2], [-9.86, 7.89, 38.61], [-6.77, 6.94, 38.61], [-8.83, 5.98, 37.01], [-7.8, 8.85, 37.02], [-6.79, 6.94, 35.37], [-9.87, 7.89, 35.42], [-7.82, 8.86, 33.76], [-8.87, 6.02, 33.76], [-10.01, 8.21, 32.07], [-6.8, 6.97, 32.32], [-4.72, 7.89, 43.45], [-3.68, 1.19, 43.2], [-2.66, 8.85, 41.83], [-5.74, 0.24, 41.82], [-3.69, 1.2, 40.23], [-4.72, 7.89, 40.2], [-5.75, 0.24, 38.61], [-2.66, 8.85, 38.61], [-4.73, 7.88, 37.01], [-3.7, 1.19, 37.02], [-2.69, 8.81, 35.41], [-5.75, 0.23, 35.41], [-3.68, 1.17, 33.82], [-4.71, 7.87, 33.78], [-5.72, 0.2, 32.21], [-2.63, 8.94, 32.28], [-6.77, 2.15, 43.45], [-5.74, 5.02, 43.2], [-4.72, 3.11, 41.83], [-7.8, 4.06, 41.82], [-5.75, 5.02, 40.23], [-6.77, 2.15, 40.2], [-7.8, 4.07, 38.61], [-4.72, 3.11, 38.61], [-6.77, 2.16, 37.02], [-5.75, 5.02, 37.01], [-4.71, 3.11, 35.39], [-7.8, 4.08, 35.39], [-5.75, 5.02, 33.76], [-6.76, 2.15, 33.79], [-7.8, 4.14, 32.24], [-4.69, 3.07, 32.33], [-2.66, 4.06, 43.45], [-1.62, 6.94, 43.2], [-0.6, 5.02, 41.83], [-3.69, 5.98, 41.82], [-1.63, 6.94, 40.23], [-2.66, 4.07, 40.2], [-3.69, 5.98, 38.61], [-0.61, 5.02, 38.61], [-2.66, 4.07, 37.02], [-1.64, 6.93, 37.01], [-0.6, 5.03, 35.37], [-3.69, 5.97, 35.38], [-1.64, 6.96, 33.71], [-2.63, 4.02, 33.8], [-3.67, 5.82, 32.21], [-0.61, 5.05, 32.33], [-0.61, 0.24, 43.45], [-9.85, 3.11, 43.2], [-8.83, 1.19, 41.83], [-1.63, 2.15, 41.82], [-9.86, 3.11, 40.23], [-0.61, 0.24, 40.2], [-1.63, 2.15, 38.61], [-8.83, 1.2, 38.61], [-0.6, 0.23, 37.04], [-9.85, 3.12, 37.02], [-8.8, 1.21, 35.42], [-1.62, 2.16, 35.45], [-9.85, 3.11, 33.76], [-0.61, 0.24, 33.95], [-1.52, 1.91, 32.25], [-8.88, 1.19, 32.33]], "relaxed_positions_A": [[-3.85, 7.73, 6.95], [-3.86, 3.78, 7.43], [-1.28, 5.86, 8.18], [-3.85, 0.98, 8.65], [-1.28, 9.0, 9.3], [-1.28, 3.12, 10.28], [-3.85, 6.47, 10.64], [-3.86, 0.75, 11.81], [-1.29, 8.6, 12.51], [-3.86, 3.81, 12.56], [-1.29, 5.54, 13.33], [-1.29, 1.68, 14.41], [-3.86, 7.89, 14.71], [-3.86, 4.03, 15.79], [-1.29, 5.76, 16.56], [-3.86, 0.97, 16.62], [-1.29, 8.82, 17.39], [-1.29, 3.11, 18.47], [-3.86, 6.46, 18.77], [-3.86, 0.75, 19.85], [-1.29, 8.6, 20.62], [-3.86, 3.81, 20.67], [-1.29, 5.54, 21.44], [-1.29, 1.68, 22.52], [-3.86, 7.89, 22.82], [-3.86, 4.03, 23.91], [-1.29, 5.76, 24.67], [-3.86, 0.97, 24.73], [-1.24, 8.81, 25.65], [-1.28, 2.85, 26.32], [-3.86, 6.26, 26.7], [-4.12, 0.27, 28.94], [-0.61, 0.46, 31.12], [-4.65, 7.82, 31.19], [-1.49, 7.11, 29.99], [-2.98, 3.46, 29.87], [-8.99, 7.73, 6.95], [-9.0, 3.78, 7.43], [-6.42, 5.86, 8.18], [-8.99, 0.98, 8.65], [-6.42, 9.0, 9.3], [-6.42, 3.12, 10.28], [-8.99, 6.47, 10.64], [-9.0, 0.75, 11.81], [-6.43, 8.6, 12.51], [-9.0, 3.81, 12.56], [-6.43, 5.54, 13.33], [-6.43, 1.68, 14.41], [-9.0, 7.89, 14.71], [-9.0, 4.03, 15.79], [-6.43, 5.76, 16.56], [-9.0, 0.97, 16.62], [-6.43, 8.82, 17.39], [-6.43, 3.11, 18.47], [-9.0, 6.46, 18.77], [-9.0, 0.75, 19.85], [-6.43, 8.6, 20.62], [-9.0, 3.81, 20.67], [-6.43, 5.54, 21.44], [-6.43, 1.68, 22.52], [-9.0, 7.89, 22.82], [-9.0, 4.03, 23.91], [-6.43, 5.76, 24.67], [-9.0, 0.97, 24.73], [-6.47, 8.78, 25.55], [-6.47, 2.79, 26.54], [-9.02, 6.16, 26.88], [-9.51, 3.17, 29.89], [-6.59, 2.27, 30.93], [-8.85, 6.08, 31.14], [-7.9, 9.0, 29.82], [-6.06, 5.33, 29.85], [-8.78, 6.07, 43.72], [-7.74, 8.94, 43.47], [-6.72, 7.02, 42.1], [-9.81, 7.98, 42.09], [-7.75, 8.94, 40.5], [-8.78, 6.07, 40.47], [-9.81, 7.98, 38.88], [-6.72, 7.03, 38.88], [-8.78, 6.08, 37.28], [-7.75, 8.94, 37.3], [-6.72, 7.04, 35.62], [-9.82, 7.99, 35.63], [-7.73, 8.97, 34.05], [-8.79, 6.07, 34.09], [-9.8, 8.06, 32.54], [-6.77, 7.06, 32.63], [-4.67, 7.98, 43.72], [-3.63, 1.28, 43.47], [-2.61, 8.94, 42.1], [-5.69, 0.33, 42.09], [-3.64, 1.28, 40.5], [-4.67, 7.98, 40.47], [-5.7, 0.33, 38.88], [-2.61, 8.94, 38.88], [-4.67, 7.98, 37.27], [-3.64, 1.28, 37.31], [-2.61, 8.91, 35.63], [-5.7, 0.33, 35.66], [-3.63, 1.27, 34.14], [-4.65, 7.97, 34.06], [-5.61, 0.35, 32.43], [-2.69, 9.08, 32.55], [-6.72, 2.24, 43.72], [-5.69, 5.11, 43.47], [-4.66, 3.19, 42.1], [-7.75, 4.15, 42.09], [-5.69, 5.11, 40.5], [-6.72, 2.24, 40.47], [-7.75, 4.15, 38.88], [-4.67, 3.2, 38.88], [-6.73, 2.24, 37.28], [-5.7, 5.12, 37.3], [-4.69, 3.21, 35.68], [-7.74, 4.17, 35.65], [-5.68, 5.13, 34.06], [-6.7, 2.24, 34.09], [-7.7, 4.14, 32.52], [-4.6, 3.13, 32.62], [-2.61, 4.15, 43.72], [-1.57, 7.03, 43.47], [-0.55, 5.11, 42.1], [-3.64, 6.07, 42.09], [-1.58, 7.03, 40.5], [-2.61, 4.15, 40.47], [-3.64, 6.07, 38.88], [-0.55, 5.11, 38.88], [-2.61, 4.16, 37.3], [-1.59, 7.03, 37.3], [-0.54, 5.14, 35.65], [-3.63, 6.08, 35.65], [-1.62, 7.05, 33.97], [-2.61, 4.14, 34.18], [-3.56, 5.77, 32.41], [-0.64, 5.07, 32.61], [-0.56, 0.32, 43.72], [-9.8, 3.2, 43.47], [-8.78, 1.28, 42.1], [-1.58, 2.24, 42.09], [-9.81, 3.2, 40.5], [-0.55, 0.33, 40.47], [-1.58, 2.24, 38.88], [-8.78, 1.28, 38.88], [-0.55, 0.32, 37.28], [-9.8, 3.2, 37.31], [-8.78, 1.29, 35.64], [-1.57, 2.23, 35.69], [-9.8, 3.2, 34.07], [-0.57, 0.37, 34.07], [-1.66, 2.41, 32.52], [-8.71, 1.32, 32.6]], "largest_force_eV_per_A": 0.031}, "notes_on_the_results": {"warnings": ["The joined cell has rearranged, moving an atom of Ge in Sr₂Ge by 4.7 Å, and another search could end elsewhere.", "The crystals have begun to react or mix, and the values include that. These atoms have lost at least half of their shortest bonds to their own crystal, and are bonded to the other: 1 Sr of Sr₂Ge (from Ge to Ti)."]}, "run_times": ["structure search with the learned potential PET-MAD and D3 (152 atoms): 325 s on 16 vCPUs (Intel Xeon).", "r²SCAN+rVV10 potentials and edges of a bulk crystal in our DFT code (12 atoms): 7 s on 16 vCPUs (AMD EPYC).", "HSE06 band edges of a bulk crystal in our DFT code (12 atoms): 15 s on 16 vCPUs (Intel Xeon).", "r²SCAN+rVV10 relaxation of a slab in our DFT code, 3 runs (72 to 152 atoms): 65 to 1,341 s each on 16 vCPUs (Intel Xeon).", "r²SCAN+rVV10 single point of a slab in our DFT code (152 atoms): 302 s on 60 vCPUs (AMD EPYC).", "r²SCAN+rVV10 single point of a slab in our DFT code, 2 runs (72 to 80 atoms): 156 to 191 s each on 16 vCPUs (Intel Xeon)."]}